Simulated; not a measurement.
{"material": "Fm-3m Rh(111) on Imma SiB₃(110)", "family": "metals on semiconductors and insulators", "design": {"substrate": "SiB3", "film": "Rh", "fit": 1}, "method": "One abrupt interface between two stoichiometric slabs in vacuum, at 0 K, with the film strained to the substrate. Indices are on the axes of each space group's standard setting. Each crystal was relaxed beforehand in r²SCAN+rVV10 in VASP. The learned potential PET-MAD ranked its faces and endings, and with D3 chose the arrangement, and but for magnetic metals and some other magnets set the film's thinning and inner displacements and each slab's far face, which DFT holds as they are. r²SCAN+rVV10 in our DFT code (PAW, 480 eV, dipole correction) relaxed up to 6 Å on each side of the interface, and the same atoms of each slab alone, for up to three pairs of endings. The values are those of the pair with the highest work of separation less the cost of its two cuts, which is the potential's less what the bare slabs gain in DFT. Band edges are those of the unstrained bulk crystals in HSE06, plus any spin–orbit shift from r²SCAN in VASP, lined up by the atoms' potentials in each slab's middle, and followed to the interface along any field there.", "check_against_measurements": {"summary": "The barriers were compared with published measurements on 249 pairs, whatever face was measured and with a pair's two barriers related by its measured gap, and were 0.45 eV off for electrons and 0.53 for holes (root mean square), with the largest misses on wide gaps. Their differences between two substrates under one metal beat predicting none, though for electrons only narrowly without the gaps of over 5 eV, but those between two metals on one substrate didn't: they were 0.44 eV off against 0.38, though 70% of those measured at 0.2 eV or more had the right sign. The works were compared with those of 62 pairs, mostly from liquid drops on ceramics or glass and then raised by 28% (the median by which the solid metals' calculated surface energies exceed their liquids' measured surface tensions), and were 0.76 J/m² too high on average, most of all on nitrides, SiC and diamond, and their differences were worse than predicting none (1.04 against 0.54 J/m²). The dipole is unchecked. Where two metals' barriers were calculated to differ by 0.65 eV or more, the measured difference was typically a third of that, so a ranking of metals is the calculation's, and may not hold in real contacts. The 25 electron barriers that were calculated at 0.6 eV or less, with 1.5 eV or more for holes, were 0.5 eV too low on average. About a fifth of the library was added after this comparison: most of its magnets, ordered alloys and semimetals, every crystal of over 24 atoms, and those with Pr, Nd or a noble gas. Eleven electron barriers with those metals, seven of them Cr's, were then 0.77 eV off, or 0.43 without Cr on BN, which was 2.2 eV too low. Three more were stopped unfinished.", "properties": {"electron barrier": {"bar": "missed, with an error in a change of substrate of 0.63 eV, against a bar of 0.40 and 1.31 for predicting no change", "least_change_taken_as_resolved": "0.65 eV"}, "hole barrier": {"bar": "missed, with an error in a change of substrate of 0.80 eV, against a bar of 0.40 and 1.71 for predicting no change", "least_change_taken_as_resolved": "0.8 eV"}}, "failed": {"a barrier's change between two metals on one substrate": "an error of 0.44 eV, against a bar of 0.40 and 0.38 for predicting no change", "work of separation": "an error in a change of 1.04 J/m², against a bar of 0.45 and 0.54 for predicting no change"}}, "known_limit": "Against measurements of liquid metals on crystals with a gap, this method's works of separation did worse than predicting no change. They are those of ideal, clean faces, and can be many times the measured ones, above all on diamond, SiC and nitrides. Our DFT code often warns that a k-mesh, which is shifted off Γ, lacks the crystal's symmetry. For 107 bulk crystals with that warning, the HSE06 gaps were within 0.1 eV of VASP's. Its effect on the slabs is untested.", "warnings": ["Only those faces of SiB₃ that have small cells were tried, so it may have one of lower energy.", "Nothing tests how far the two crystals would react in time, or whether this interface could be grown. Other faces, endings or oxygen contents can give very different values."], "caution": "Some of these results are doubtful; see the notes after them.", "substrate": {"formula": "SiB3", "space_group": "Imma", "lattice_lengths_A": [8.352, 12.542, 6.2], "face": "(110)", "cells_in_the_ending": 1, "outer_planes_before_relaxing": "B, SiB₂ at 0.4 Å, B₂ at 1.1 Å, Si₂B₂ at 1.6 Å", "on_the_relaxed_bare_face": "each element's outermost atom lies at a depth of 0.0 Å for B and 0.7 Å for Si", "hse06_gap_eV": 2.19, "r2scan_rvv10_gap_without_spin_orbit_coupling_eV": 1.53, "spin_orbit_coupling_included": false, "bare_ionisation_energy_eV": 5.45, "bare_electron_affinity_eV": 3.26}, "film": {"formula": "Rh", "space_group": "Fm-3m", "lattice_lengths_A": [3.795, 3.795, 3.795], "face": "(111)", "cells_in_the_ending": 1, "outer_planes_before_relaxing": "Rh, Rh at 2.2 Å", "note": "The lattice lengths are the unstrained crystal's, and the bare levels the strained film's.", "bare_work_function_eV": 5.23}, "fit": "15 cells of Rh(111) on 2 of SiB₃(110), with [10-1] along [1-11], in 93.4 Å² and 314 atoms; the film is strained by +3.0% and −3.0% in the plane and +0.2% along its normal", "values": {"electron_barrier_eV": 0.9, "hole_barrier_eV": 1.29, "work_of_separation_J_per_m2": 3.98, "shortest_distance_across_A": 2.04, "interface_dipole_eV": 1.07}, "standard_errors": {}, "definitions": {"electron_barrier_eV": "The substrate's conduction edge less the Fermi level.", "hole_barrier_eV": "The Fermi level less the substrate's valence edge.", "work_of_separation_J_per_m2": "The energy to part the interface into two relaxed slabs, with the film still strained.", "shortest_distance_across_A": "The shortest distance between an atom of the substrate and one of the film.", "interface_dipole_eV": "How far joining raises the film's levels against the substrate's, from where a common vacuum level puts them."}, "search": ["the learned potential PET-MAD, with D3's dispersion, relaxed 32 placings, and has a work of separation of 4.40 J/m² for this one", "SiB₃ ends, before relaxing and in one cell of its face, in B, SiB₂ at 0.4 Å, B₂ at 1.1 Å, Si₂B₂ at 1.6 Å"], "other_endings": [], "bonding": "shortest distance across 2.04 Å (Rh–B, the film's atom first); contacts within 1.17 times their covalent radii and 0.7 Å of both atoms' shortest: Rh–B 26.8 per nm² at 2.04–2.57 Å, Rh–Si 12.8 per nm² at 2.27–2.67 Å", "structure": {"cell_A": [[3.1, 7.534, 0.0], [-9.299, 7.534, 0.0], [0.0, 0.0, 50.4]], "symbols": "B B B Si B B Si B B Si B B Si B B B B B B Si B B Si B B Si B B Si B B B B B B Si B B Si B B Si B B Si B B B B B B Si B B Si B B Si B B Si B B B B B B Si B B Si B B Si B B Si B B B B B B Si B B Si B B Si B B Si B B B B B B Si B B Si B B Si B B Si B B B B B B Si B B Si B B Si B B Si B B B B B B Si B B Si B B Si B B Si B B B B B B Si B B Si B B Si B B Si B B B B B B Si B B Si B B Si B B Si B B B B B B Si B B Si B B Si B B Si B B B B B B Si B B Si B B Si B B Si B B B B B B Si B B Si B B Si B B Si B B B Rh Rh Rh Rh Rh Rh Rh Rh Rh Rh Rh Rh Rh Rh Rh Rh Rh Rh Rh Rh Rh Rh Rh Rh Rh Rh Rh Rh Rh Rh Rh Rh Rh Rh Rh Rh Rh Rh Rh Rh Rh Rh Rh Rh Rh Rh Rh Rh Rh Rh Rh Rh Rh Rh Rh Rh Rh Rh Rh Rh Rh Rh Rh Rh Rh Rh Rh Rh Rh Rh Rh Rh Rh Rh Rh Rh Rh Rh Rh Rh Rh Rh Rh Rh Rh Rh Rh Rh Rh Rh", "substrate_atoms": 224, "positions_from_the_learned_potential_A": [[-6.2, 9.46, 7.31], [-5.36, 8.09, 7.54], [-6.98, 8.06, 7.55], [0.01, 3.08, 7.88], [-4.73, 9.58, 8.14], [-7.66, 9.53, 8.17], [-6.58, 12.47, 8.76], [-6.18, 10.51, 8.68], [0.04, 7.03, 8.66], [0.41, 5.08, 8.85], [-4.71, 8.0, 9.13], [-7.59, 7.96, 9.16], [-6.15, 14.57, 9.6], [-5.2, 9.56, 9.88], [-7.15, 9.53, 9.9], [-6.15, 8.05, 10.19], [0.04, 4.18, 10.66], [-0.95, 2.71, 10.96], [0.98, 2.67, 10.99], [-6.19, 12.68, 11.17], [-1.38, 4.28, 11.68], [1.42, 4.22, 11.73], [0.41, 7.19, 12.03], [0.02, 5.19, 12.18], [-0.01, 1.8, 12.2], [2.72, 7.33, 12.31], [-4.52, 10.31, 12.67], [-7.91, 10.25, 12.71], [-6.22, 9.41, 13.26], [-0.96, 4.32, 13.39], [0.96, 4.29, 13.42], [-0.02, 2.83, 13.74], [-6.22, 14.01, 14.11], [-5.24, 12.55, 14.43], [-7.16, 12.52, 14.46], [-0.02, 7.42, 14.59], [-1.71, 6.59, 15.15], [1.68, 6.53, 15.18], [-0.39, 1.96, 15.54], [3.08, 7.5, 15.65], [-6.18, 11.65, 15.68], [-5.81, 9.66, 15.79], [-1.68, 5.09, 16.15], [1.71, 5.03, 16.18], [0.02, 4.2, 16.74], [-2.14, 6.64, 16.87], [2.14, 6.6, 16.89], [-6.18, 12.68, 17.22], [-6.18, 8.79, 17.58], [-0.96, 7.33, 17.91], [0.96, 7.3, 17.93], [0.02, 2.2, 18.06], [-7.59, 8.9, 18.62], [-4.78, 8.85, 18.66], [-5.81, 11.81, 19.01], [-6.18, 9.81, 19.13], [-0.02, 6.43, 19.15], [-0.39, 4.44, 19.27], [-1.42, 7.4, 19.62], [1.39, 7.35, 19.66], [-6.22, 14.04, 20.21], [-7.16, 8.95, 20.35], [-5.24, 8.92, 20.37], [-0.02, 7.46, 20.69], [-0.02, 3.57, 21.06], [-8.34, 9.64, 21.39], [-4.06, 9.61, 21.41], [-6.22, 12.05, 21.54], [1.39, 3.68, 22.1], [-1.42, 3.63, 22.13], [-0.39, 6.59, 22.49], [-0.02, 4.6, 22.6], [0.02, 1.21, 22.63], [-2.71, 6.76, 22.74], [-7.88, 9.72, 23.1], [-4.49, 9.66, 23.13], [-6.18, 8.82, 23.69], [0.96, 3.73, 23.82], [-0.96, 3.7, 23.84], [0.02, 2.24, 24.17], [-6.18, 13.42, 24.54], [-7.16, 11.96, 24.86], [-5.24, 11.93, 24.88], [0.02, 6.83, 25.02], [1.71, 6.0, 25.57], [-1.69, 5.93, 25.61], [0.41, 1.38, 25.97], [-6.17, 14.46, 26.05], [-6.22, 11.09, 26.11], [-6.58, 9.09, 26.2], [1.67, 4.52, 26.58], [-1.74, 4.42, 26.64], [-0.01, 3.58, 27.15], [2.17, 6.09, 27.26], [-2.17, 5.99, 27.3], [-6.23, 12.11, 27.62], [-6.17, 8.26, 27.99], [0.99, 6.78, 28.26], [-0.94, 6.69, 28.26], [0.0, 1.77, 28.73], [-4.73, 8.24, 28.95], [-7.53, 8.39, 29.1], [-6.48, 11.3, 29.44], [-6.05, 9.29, 29.5], [0.08, 5.77, 29.33], [0.5, 3.83, 30.0], [1.42, 6.81, 29.97], [-1.34, 6.63, 29.95], [-6.19, 13.51, 30.54], [-4.7, 8.53, 30.62], [-7.06, 8.48, 30.78], [0.07, 6.02, 30.97], [0.0, 9.46, 7.31], [0.84, 8.09, 7.54], [-0.78, 8.06, 7.55], [-3.09, 10.61, 7.88], [-1.63, 2.04, 8.14], [-1.46, 9.53, 8.17], [-3.48, 4.94, 8.76], [-3.08, 2.97, 8.68], [-6.16, 7.03, 8.66], [-5.79, 5.08, 8.85], [1.49, 8.0, 9.13], [-1.39, 7.96, 9.16], [-3.05, 7.03, 9.6], [-2.1, 2.02, 9.88], [-0.95, 9.53, 9.9], [0.05, 8.05, 10.19], [-3.06, 11.72, 10.66], [-4.05, 10.24, 10.96], [-2.12, 10.2, 10.99], [-3.09, 5.14, 11.17], [-4.48, 11.81, 11.68], [-4.78, 4.22, 11.73], [-5.79, 7.19, 12.03], [-6.18, 5.19, 12.18], [-3.11, 9.33, 12.2], [-3.48, 7.33, 12.31], [-1.42, 2.77, 12.67], [-1.71, 10.25, 12.71], [-0.02, 9.41, 13.26], [-4.06, 11.86, 13.39], [-5.24, 4.29, 13.42], [-3.12, 10.37, 13.74], [-3.12, 6.47, 14.11], [-2.14, 5.02, 14.43], [-4.06, 4.98, 14.46], [-6.22, 7.42, 14.59], [-7.91, 6.59, 15.15], [-4.52, 6.53, 15.18], [-3.49, 9.49, 15.54], [-3.12, 7.5, 15.65], [-3.08, 4.12, 15.68], [0.39, 9.66, 15.79], [-4.78, 12.62, 16.15], [-4.49, 5.03, 16.18], [-3.08, 11.73, 16.74], [-5.24, 14.17, 16.87], [-4.06, 6.6, 16.89], [-3.08, 5.15, 17.22], [0.02, 8.79, 17.58], [-7.16, 7.33, 17.91], [-5.24, 7.3, 17.93], [-3.08, 9.74, 18.06], [-1.39, 8.9, 18.62], [1.42, 8.85, 18.66], [-2.71, 4.27, 19.01], [0.02, 9.81, 19.13], [-6.22, 6.43, 19.15], [-3.49, 11.98, 19.27], [-7.62, 7.4, 19.62], [-4.81, 7.35, 19.66], [-3.12, 6.51, 20.21], [-0.96, 8.95, 20.35], [0.96, 8.92, 20.37], [-6.22, 7.46, 20.69], [-3.12, 11.1, 21.06], [-2.14, 9.64, 21.39], [-0.96, 2.08, 21.41], [-3.12, 4.52, 21.54], [-1.71, 11.22, 22.1], [-4.52, 11.16, 22.13], [-6.59, 6.59, 22.49], [-3.12, 12.13, 22.6], [-3.08, 8.75, 22.63], [-5.81, 14.29, 22.74], [-1.68, 9.72, 23.1], [-1.39, 2.13, 23.13], [0.02, 8.82, 23.69], [-2.14, 11.27, 23.82], [-4.06, 11.23, 23.84], [-3.08, 9.78, 24.17], [-3.08, 5.88, 24.54], [-4.06, 4.43, 24.86], [-2.14, 4.39, 24.88], [-6.18, 6.83, 25.02], [-4.49, 6.0, 25.57], [-4.78, 13.48, 25.6], [-2.7, 8.89, 25.94], [-3.09, 6.9, 26.07], [-3.13, 3.53, 26.12], [-0.4, 9.08, 26.21], [-4.53, 4.49, 26.57], [-4.82, 12.0, 26.61], [-3.12, 11.12, 27.13], [-4.08, 6.03, 27.29], [-5.24, 13.59, 27.31], [-3.17, 4.52, 27.69], [-0.02, 8.23, 28.0], [-5.25, 6.72, 28.3], [-7.18, 6.8, 28.35], [-3.07, 9.12, 28.41], [1.37, 8.34, 29.04], [-1.42, 8.19, 29.05], [-3.56, 3.55, 29.65], [-0.1, 9.15, 29.66], [-6.21, 5.92, 29.53], [-3.09, 11.43, 29.74], [-4.71, 6.75, 29.99], [-7.59, 6.9, 30.06], [-2.99, 5.7, 30.38], [1.24, 8.54, 30.73], [-1.54, 8.29, 30.74], [-6.16, 6.65, 31.13], [-4.43, 9.24, 43.09], [-4.25, 7.71, 40.95], [-5.72, 8.19, 38.79], [-4.48, 9.2, 36.57], [-4.24, 7.7, 34.44], [-5.7, 8.27, 32.39], [-2.78, 7.23, 43.09], [-2.59, 5.7, 40.95], [-4.06, 6.18, 38.79], [-2.82, 7.18, 36.58], [-2.67, 5.63, 34.38], [-4.3, 6.13, 32.21], [-1.13, 5.22, 43.09], [-0.94, 3.7, 40.95], [-2.41, 4.17, 38.79], [-1.2, 5.15, 36.58], [-1.06, 3.6, 34.4], [-2.46, 4.07, 32.0], [0.53, 3.22, 43.09], [-8.59, 9.22, 40.95], [-0.76, 2.16, 38.79], [0.43, 3.12, 36.62], [-8.65, 9.11, 34.37], [-0.71, 2.07, 32.03], [-7.12, 8.74, 43.09], [-6.93, 7.21, 40.95], [-8.4, 7.69, 38.79], [-7.18, 8.67, 36.59], [-6.98, 7.1, 34.48], [-8.3, 7.46, 32.19], [-3.4, 11.75, 43.09], [-3.21, 10.23, 40.95], [-4.68, 10.7, 38.79], [-3.45, 11.68, 36.62], [-3.26, 10.23, 34.25], [-4.87, 10.62, 31.03], [-1.75, 9.75, 43.09], [-1.56, 8.22, 40.95], [-3.03, 8.69, 38.79], [-1.8, 9.7, 36.55], [-1.62, 8.19, 34.38], [-3.1, 8.74, 32.04], [-0.09, 7.74, 43.09], [0.09, 6.21, 40.95], [-1.38, 6.68, 38.79], [-0.15, 7.69, 36.57], [0.02, 6.15, 34.43], [-1.49, 6.64, 32.16], [1.56, 5.73, 43.09], [-7.55, 11.73, 40.95], [0.28, 4.67, 38.79], [1.48, 5.66, 36.62], [1.6, 4.11, 34.53], [0.2, 4.5, 32.29], [-6.09, 11.25, 43.09], [-5.9, 9.72, 40.95], [-7.37, 10.2, 38.79], [-6.17, 11.18, 36.66], [-5.96, 9.73, 34.45], [-7.49, 10.06, 32.13], [-5.47, 6.73, 43.09], [-5.28, 5.2, 40.95], [-6.75, 5.68, 38.79], [-5.5, 6.68, 36.59], [-5.31, 5.11, 34.45], [-3.76, 12.7, 32.37], [-3.81, 4.72, 43.09], [-3.63, 3.19, 40.95], [-2.0, 11.2, 38.79], [-3.88, 4.65, 36.59], [-3.68, 3.13, 34.32], [-1.92, 11.08, 31.75], [-2.16, 2.71, 43.09], [1.13, 8.72, 40.95], [-0.34, 9.19, 38.79], [-2.23, 2.64, 36.58], [1.09, 8.64, 34.38], [-0.26, 9.14, 32.08], [-0.51, 0.7, 43.09], [-6.52, 14.24, 40.95], [1.31, 7.18, 38.79], [-0.57, 0.64, 36.58], [-6.57, 14.14, 34.45], [1.43, 7.02, 32.17], [-5.05, 13.76, 43.09], [-4.87, 12.23, 40.95], [-6.34, 12.71, 38.79], [-5.11, 13.7, 36.65], [-4.95, 12.15, 34.59], [-6.33, 12.3, 32.44]], "relaxed_positions_A": [[-6.2, 9.46, 7.31], [-5.36, 8.09, 7.54], [-6.98, 8.06, 7.55], [0.01, 3.08, 7.88], [-4.73, 9.58, 8.14], [-7.66, 9.53, 8.17], [-6.58, 12.47, 8.76], [-6.18, 10.51, 8.68], [0.04, 7.03, 8.66], [0.41, 5.08, 8.85], [-4.71, 8.0, 9.13], [-7.59, 7.96, 9.16], [-6.15, 14.57, 9.6], [-5.2, 9.56, 9.88], [-7.15, 9.53, 9.9], [-6.15, 8.05, 10.19], [0.04, 4.18, 10.66], [-0.95, 2.71, 10.96], [0.98, 2.67, 10.99], [-6.19, 12.68, 11.17], [-1.38, 4.28, 11.68], [1.42, 4.22, 11.73], [0.41, 7.19, 12.03], [0.02, 5.19, 12.18], [-0.01, 1.8, 12.2], [2.72, 7.33, 12.31], [-4.52, 10.31, 12.67], [-7.91, 10.25, 12.71], [-6.22, 9.41, 13.26], [-0.96, 4.32, 13.39], [0.96, 4.29, 13.42], [-0.02, 2.83, 13.74], [-6.22, 14.01, 14.11], [-5.24, 12.55, 14.43], [-7.16, 12.52, 14.46], [-0.02, 7.42, 14.59], [-1.71, 6.59, 15.15], [1.68, 6.53, 15.18], [-0.39, 1.96, 15.54], [3.08, 7.5, 15.65], [-6.18, 11.65, 15.68], [-5.81, 9.66, 15.79], [-1.68, 5.09, 16.15], [1.71, 5.03, 16.18], [0.02, 4.2, 16.74], [-2.14, 6.64, 16.87], [2.14, 6.6, 16.89], [-6.18, 12.68, 17.22], [-6.18, 8.79, 17.58], [-0.96, 7.33, 17.91], [0.96, 7.3, 17.93], [0.02, 2.2, 18.06], [-7.59, 8.9, 18.62], [-4.78, 8.85, 18.66], [-5.81, 11.81, 19.01], [-6.18, 9.81, 19.13], [-0.02, 6.43, 19.15], [-0.39, 4.44, 19.27], [-1.42, 7.4, 19.62], [1.39, 7.35, 19.66], [-6.22, 14.04, 20.21], [-7.16, 8.95, 20.35], [-5.24, 8.92, 20.37], [-0.02, 7.46, 20.69], [-0.02, 3.57, 21.06], [-8.34, 9.64, 21.39], [-4.06, 9.61, 21.41], [-6.22, 12.05, 21.54], [1.39, 3.68, 22.1], [-1.42, 3.63, 22.13], [-0.39, 6.59, 22.49], [-0.02, 4.6, 22.6], [0.02, 1.21, 22.63], [-2.71, 6.76, 22.74], [-7.88, 9.72, 23.1], [-4.49, 9.66, 23.13], [-6.18, 8.82, 23.69], [0.96, 3.73, 23.82], [-0.96, 3.7, 23.84], [0.02, 2.24, 24.17], [-6.18, 13.42, 24.54], [-7.16, 11.96, 24.86], [-5.24, 11.93, 24.88], [0.02, 6.83, 25.02], [1.71, 6.0, 25.57], [-1.68, 5.93, 25.62], [0.37, 1.39, 25.97], [-6.18, 14.48, 26.05], [-6.21, 11.09, 26.11], [-6.6, 9.1, 26.22], [1.67, 4.51, 26.59], [-1.72, 4.42, 26.64], [-0.02, 3.54, 27.15], [2.17, 6.09, 27.27], [-2.16, 6.0, 27.31], [-6.22, 12.12, 27.64], [-6.16, 8.28, 28.02], [0.99, 6.78, 28.28], [-0.93, 6.7, 28.27], [-0.01, 1.81, 28.83], [-4.72, 8.28, 28.99], [-7.54, 8.4, 29.15], [-6.49, 11.31, 29.45], [-6.06, 9.32, 29.55], [0.08, 5.77, 29.36], [0.5, 3.86, 30.08], [1.43, 6.8, 29.99], [-1.37, 6.64, 29.97], [-6.18, 13.5, 30.56], [-4.66, 8.57, 30.67], [-7.09, 8.47, 30.83], [0.06, 6.03, 31.0], [0.0, 9.46, 7.31], [0.84, 8.09, 7.54], [-0.78, 8.06, 7.55], [-3.09, 10.61, 7.88], [-1.63, 2.04, 8.14], [-1.46, 9.53, 8.17], [-3.48, 4.94, 8.76], [-3.08, 2.97, 8.68], [-6.16, 7.03, 8.66], [-5.79, 5.08, 8.85], [1.49, 8.0, 9.13], [-1.39, 7.96, 9.16], [-3.05, 7.03, 9.6], [-2.1, 2.02, 9.88], [-0.95, 9.53, 9.9], [0.05, 8.05, 10.19], [-3.06, 11.72, 10.66], [-4.05, 10.24, 10.96], [-2.12, 10.2, 10.99], [-3.09, 5.14, 11.17], [-4.48, 11.81, 11.68], [-4.78, 4.22, 11.73], [-5.79, 7.19, 12.03], [-6.18, 5.19, 12.18], [-3.11, 9.33, 12.2], [-3.48, 7.33, 12.31], [-1.42, 2.77, 12.67], [-1.71, 10.25, 12.71], [-0.02, 9.41, 13.26], [-4.06, 11.86, 13.39], [-5.24, 4.29, 13.42], [-3.12, 10.37, 13.74], [-3.12, 6.47, 14.11], [-2.14, 5.02, 14.43], [-4.06, 4.98, 14.46], [-6.22, 7.42, 14.59], [-7.91, 6.59, 15.15], [-4.52, 6.53, 15.18], [-3.49, 9.49, 15.54], [-3.12, 7.5, 15.65], [-3.08, 4.12, 15.68], [0.39, 9.66, 15.79], [-4.78, 12.62, 16.15], [-4.49, 5.03, 16.18], [-3.08, 11.73, 16.74], [-5.24, 14.17, 16.87], [-4.06, 6.6, 16.89], [-3.08, 5.15, 17.22], [0.02, 8.79, 17.58], [-7.16, 7.33, 17.91], [-5.24, 7.3, 17.93], [-3.08, 9.74, 18.06], [-1.39, 8.9, 18.62], [1.42, 8.85, 18.66], [-2.71, 4.27, 19.01], [0.02, 9.81, 19.13], [-6.22, 6.43, 19.15], [-3.49, 11.98, 19.27], [-7.62, 7.4, 19.62], [-4.81, 7.35, 19.66], [-3.12, 6.51, 20.21], [-0.96, 8.95, 20.35], [0.96, 8.92, 20.37], [-6.22, 7.46, 20.69], [-3.12, 11.1, 21.06], [-2.14, 9.64, 21.39], [-0.96, 2.08, 21.41], [-3.12, 4.52, 21.54], [-1.71, 11.22, 22.1], [-4.52, 11.16, 22.13], [-6.59, 6.59, 22.49], [-3.12, 12.13, 22.6], [-3.08, 8.75, 22.63], [-5.81, 14.29, 22.74], [-1.68, 9.72, 23.1], [-1.39, 2.13, 23.13], [0.02, 8.82, 23.69], [-2.14, 11.27, 23.82], [-4.06, 11.23, 23.84], [-3.08, 9.78, 24.17], [-3.08, 5.88, 24.54], [-4.06, 4.43, 24.86], [-2.14, 4.39, 24.88], [-6.18, 6.83, 25.02], [-4.49, 6.0, 25.57], [-4.78, 13.49, 25.6], [-2.71, 8.89, 25.94], [-3.09, 6.9, 26.07], [-3.13, 3.53, 26.11], [-0.4, 9.08, 26.22], [-4.53, 4.49, 26.58], [-4.81, 12.01, 26.62], [-3.12, 11.14, 27.17], [-4.07, 6.03, 27.29], [-5.25, 13.61, 27.31], [-3.16, 4.53, 27.68], [-0.01, 8.22, 28.0], [-5.23, 6.75, 28.33], [-7.19, 6.82, 28.37], [-3.06, 9.14, 28.41], [1.38, 8.34, 29.07], [-1.42, 8.21, 29.07], [-3.48, 3.58, 29.67], [-0.09, 9.17, 29.67], [-6.21, 5.93, 29.54], [-3.13, 11.47, 29.85], [-4.7, 6.78, 30.03], [-7.6, 6.91, 30.09], [-2.98, 5.72, 30.45], [1.21, 8.53, 30.76], [-1.53, 8.31, 30.77], [-6.15, 6.66, 31.15], [-4.43, 9.23, 43.17], [-4.25, 7.7, 41.03], [-5.72, 8.18, 38.86], [-4.48, 9.19, 36.65], [-4.26, 7.68, 34.5], [-5.7, 8.27, 32.43], [-2.78, 7.22, 43.17], [-2.59, 5.69, 41.03], [-4.06, 6.17, 38.86], [-2.83, 7.16, 36.66], [-2.66, 5.63, 34.44], [-4.29, 6.13, 32.29], [-1.13, 5.21, 43.17], [-0.94, 3.69, 41.03], [-2.41, 4.16, 38.86], [-1.21, 5.14, 36.65], [-1.06, 3.58, 34.45], [-2.47, 4.06, 32.09], [0.53, 3.21, 43.17], [-8.59, 9.21, 41.03], [-0.76, 2.15, 38.86], [0.42, 3.1, 36.68], [-8.66, 9.09, 34.45], [-0.7, 2.07, 32.03], [-7.12, 8.73, 43.17], [-6.93, 7.2, 41.03], [-8.4, 7.68, 38.86], [-7.19, 8.66, 36.67], [-6.98, 7.08, 34.53], [-8.32, 7.46, 32.28], [-3.4, 11.74, 43.17], [-3.21, 10.22, 41.03], [-4.68, 10.69, 38.86], [-3.44, 11.68, 36.7], [-3.27, 10.18, 34.36], [-4.88, 10.64, 31.11], [-1.75, 9.74, 43.17], [-1.56, 8.21, 41.03], [-3.03, 8.68, 38.86], [-1.81, 9.68, 36.62], [-1.62, 8.16, 34.45], [-3.1, 8.76, 32.1], [-0.09, 7.73, 43.17], [0.09, 6.2, 41.03], [-1.38, 6.67, 38.86], [-0.16, 7.67, 36.66], [0.02, 6.13, 34.49], [-1.48, 6.66, 32.22], [1.56, 5.72, 43.17], [-7.55, 11.72, 41.03], [0.28, 4.66, 38.86], [1.47, 5.65, 36.69], [1.62, 4.1, 34.59], [0.21, 4.5, 32.35], [-6.09, 11.24, 43.17], [-5.9, 9.71, 41.03], [-7.37, 10.19, 38.86], [-6.17, 11.17, 36.72], [-5.97, 9.68, 34.53], [-7.48, 10.05, 32.24], [-5.47, 6.72, 43.17], [-5.28, 5.19, 41.03], [-6.75, 5.67, 38.86], [-5.51, 6.66, 36.67], [-5.32, 5.1, 34.51], [-3.76, 12.72, 32.41], [-3.81, 4.71, 43.17], [-3.63, 3.18, 41.03], [-2.0, 11.19, 38.86], [-3.88, 4.64, 36.66], [-3.69, 3.11, 34.39], [-1.9, 11.09, 31.78], [-2.16, 2.7, 43.17], [1.13, 8.71, 41.03], [-0.34, 9.18, 38.86], [-2.24, 2.62, 36.64], [1.08, 8.62, 34.44], [-0.25, 9.13, 32.15], [-0.51, 0.69, 43.17], [-6.52, 14.23, 41.03], [1.31, 7.17, 38.86], [-0.58, 0.62, 36.64], [-6.58, 14.13, 34.51], [1.41, 7.03, 32.23], [-5.05, 13.75, 43.17], [-4.87, 12.22, 41.03], [-6.34, 12.7, 38.86], [-5.11, 13.69, 36.71], [-4.94, 12.12, 34.65], [-6.35, 12.34, 32.5]], "largest_force_eV_per_A": 0.05}, "notes_on_the_results": {"warnings": ["Alone, the slab of SiB₃ has states deep in its gap, as a face that isn't fully reconstructed does. Its bare levels, the dipole and the work may therefore be far from a real surface's, and so may the line-up where the crystals hardly bond.", "The crystals have begun to react or mix, and the values include that. These atoms have lost at least half of their shortest bonds to their own crystal, and are bonded to the other: 1 Si of SiB₃ (from Si to Rh)."]}, "run_times": ["structure search with the learned potential PET-MAD and D3 (314 atoms): 900 s on 16 vCPUs (Intel Xeon).", "r²SCAN+rVV10 potentials and edges of a bulk crystal in our DFT code (32 atoms): 14 s on 16 vCPUs (AMD EPYC).", "HSE06 band edges of a bulk crystal in our DFT code (32 atoms): 16 s on 16 vCPUs (Intel Xeon).", "r²SCAN+rVV10 relaxation of a slab in our DFT code, 3 runs (90 to 314 atoms): 74 to 1,128 s each on 16 vCPUs (AMD EPYC).", "r²SCAN+rVV10 single point of a slab in our DFT code (314 atoms): 522 s on 60 vCPUs (AMD EPYC).", "r²SCAN+rVV10 single point of a slab in our DFT code, 2 runs (90 to 224 atoms): 158 to 180 s each on 16 vCPUs (AMD EPYC)."]}